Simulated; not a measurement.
{"property": "how strain changes a point defect's energies", "host": "bixbyite In2O3", "formula": "In2O3", "defect": "Si on a site of In paired with an interstitial O", "symbol": "Si_In–O_i", "method": "Plane-wave PAW DFT, in a supercell of 160 sites with one k-point away from Γ, Gaussian smearing of 0.01 eV and no symmetry, at 0 K and without vibrations, dispersion or spin–orbit coupling. Each charge starts from its own lowest site, structure and spin, which a search of many sites, rebonded shapes and random moves had found in r²SCAN and HSE06, without strain and with an older build. HSE06 relaxed the atoms to 0.005 eV/Å without strain, and to 0.01 at each strain of the series. DD-r²SCAN and r²SCAN each moved the atoms again, without strain. Each method has its own lattice and elastic constants, and its cutoff's middle is 510 eV in HSE06, 570 eV in DD-r²SCAN and 570 eV in r²SCAN. DD-r²SCAN is a dielectric-dependent global hybrid on r²SCAN, whose 23.2% of exact exchange is the inverse of r²SCAN's optical permittivity. Each relaxed cell was searched for lower electronic states, with an open shell's net spin held. A strained one starts from the unstrained structure and magnetic order, so another form may come lower under strain. Dipoles come from the stress less the perfect supercell's, averaged over the defect's own symmetry. Charged formation energies have Kumagai and Oba's correction, with r²SCAN's static permittivity and its slope in the strain. Their dipoles take the band edge's own slope, in place of the program's estimated offset.", "known_error": "Against measurements, and as a share of their mean size, HSE06 missed the volumes of 12 dopants in Si, Ge, GaAs and diamond by 20% on average, the pressure shifts of 16 levels in Si, Ge, GaAs and InP by 19%, and the traceless dipoles of 6 defects in Si and diamond by 26%, with every clear sign right. Most of those levels' shifts are largely the band's own. No other host was checked, and so no oxide or nitride.", "definitions": "Strain and stress are positive in tension. The conventional cell's a lies along x and its b in the plane of x and y, and tensors are listed as xx, yy, zz, yz, xz and xy. The elastic dipole is minus the formation energy's slope in the strain, with the atoms' chemical potentials fixed. The relaxation volume is that energy's slope in the pressure, where 1 Å³ is 6.24 meV/GPa. It's the crystal's change of volume at a fixed number of sites. An atom's listed neighbours are only its nearest, and may leave out bonds that are over about a tenth longer. A charged defect's values depend on where its electrons go, and have the Fermi level tied to the valence band's top unless they name the conduction band. Where a strain splits either edge, dipoles and slopes take its mean, while the series takes the highest valence state and the lowest conduction one. Under biaxial strain the crystal is a film on the named plane with a free face, and under uniaxial stress a bar along the named direction with free sides, both by linear elasticity. Slopes are for the printed orientation under each equivalent plane or direction. The series takes at each sign the one that lowers the energy most, as if the defect could turn. Each charge is oriented and turned by itself, so the difference of two charges' printed slopes needn't be a level's. The values hold only for the printed form and its copies under the host's symmetry. Any form on an unlike site or along an unlike bond wasn't strained, though it can lie close in energy and have slopes of the other sign.", "notes": ["By the search it can also take the charge +3, at which it wasn't strained.", "All the methods share a supercell and k-point that needn't have the host's symmetry. Where an unpaired electron has nearly equal orbitals to choose from, that can pick one or turn the dipole."], "host_crystal": {"space_group": "Ia-3", "a_b_c_Å": {"HSE06": [10.139, 10.139, 10.139], "DD-r²SCAN": [10.079, 10.079, 10.079], "r²SCAN": [10.157, 10.157, 10.157]}, "volume_per_atom_Å3": {"HSE06": 13.03, "DD-r²SCAN": 12.8, "r²SCAN": 13.1}, "bulk_modulus_GPa": {"HSE06": 171, "DD-r²SCAN": 186, "r²SCAN": 169}, "elastic_constants_in_HSE06_GPa": {"C11": 260, "C12": 127, "C44": 67}, "band_gap_eV": {"HSE06": 2.64, "DD-r²SCAN": 3.67, "r²SCAN": 1.67}, "gap_under_pressure_meV_per_GPa": {"HSE06": 37.1, "DD-r²SCAN": 35.6, "r²SCAN": 33.7}, "dipole_to_add_per_unit_charge_for_the_conduction_band_in_HSE06_eV": [6.3, 6.3, 6.3, 0.0, 0.0, 0.0]}, "states": [{"charge": 2, "net_spin_μB": 1, "structure_in_HSE06": {"point_group_within_0.04_Å": "1", "in_words": "One Si has 6 O at 1.73 to 1.92 Å, and lies 0.34 Å from a site of In, which in the perfect crystal has 6 neighbours at a mean 2.19 Å. One O lies between the sites, with 1 O at 1.31 Å and 1 Si at 1.87 Å. The host's other largest moves are O by 0.50 Å, O by 0.43 Å, O by 0.41 Å and O by 0.40 Å. The largest moments, in μB, are 0.49 on O and 0.34 on O.", "nearest_atoms_Å": ["O -0.13 0.68 -0.63", "Si 0.13 -0.67 0.63", "O 0.87 1.44 -0.98", "O 0.76 -1.89 1.68", "O -1.11 -1.56 -0.25", "O -1.09 0.28 1.49", "O 1.33 -1.32 -0.71", "O 1.35 0.53 1.50"]}, "Bader_charges_and_volumes_in_HSE06": "Si +3.28 e and 2.8 Å³; O -0.44 e and 10.2 Å³; the perfect host's In +1.97 e and 12.1 Å³; the perfect host's O -1.32 e and 13.6 Å³", "elastic_dipole_eV": {"HSE06": [-3.1, -3.9, -0.5, -7.0, 0.8, 0.6], "DD-r²SCAN": [-4.3, -4.7, -1.5, -7.1, 0.5, 1.1], "r²SCAN": [-3.8, -4.2, -1.5, -6.6, 0.5, 1.0]}, "relaxation_volume_Å3": {"HSE06": -2.4, "DD-r²SCAN": -3.0, "r²SCAN": -3.0}, "relaxation_volume_with_the_Fermi_level_at_the_conduction_band_Å3": {"HSE06": 9.5, "DD-r²SCAN": 8.4, "r²SCAN": 7.8}, "slopes_of_the_formation_energy": {"meV_per_%_of_biaxial_strain": {"(0 0 1)": {"HSE06": 65, "DD-r²SCAN": 75, "r²SCAN": 65}, "(0 1 0)": {"HSE06": -2, "DD-r²SCAN": 11, "r²SCAN": 12}, "(1 0 0)": {"HSE06": 14, "DD-r²SCAN": 18, "r²SCAN": 19}}, "meV_per_%_of_strain_under_uniaxial_stress": {"[1 1 0]": {"HSE06": 14, "DD-r²SCAN": 11, "r²SCAN": 9}, "[1 -1 0]": {"HSE06": 30, "DD-r²SCAN": 41, "r²SCAN": 35}, "[1 0 -1]": {"HSE06": 10, "DD-r²SCAN": 10, "r²SCAN": 11}, "[1 0 1]": {"HSE06": -12, "DD-r²SCAN": -3, "r²SCAN": -3}, "[0 1 -1]": {"HSE06": -88, "DD-r²SCAN": -87, "r²SCAN": -81}, "[0 1 1]": {"HSE06": 98, "DD-r²SCAN": 99, "r²SCAN": 94}}}}, {"charge": 1, "net_spin_μB": 0, "structure_in_HSE06": {"point_group_within_0.1_Å": "1", "in_words": "One Si has 4 O at 1.69 to 1.75 Å and 1 O at 1.94 Å, and lies 0.43 Å from a site of In, which in the perfect crystal has 6 neighbours at a mean 2.19 Å. One O lies between the sites, with 1 O at 1.43 Å and 1 Si at 1.73 Å. The host's other largest moves are O by 0.42 Å, O by 0.38 Å and O by 0.32 Å.", "nearest_atoms_Å": ["O -0.06 0.47 -0.73", "Si 0.06 -0.46 0.73", "O -1.14 1.35 -1.03", "O 1.25 0.46 1.49", "O -0.71 -1.72 1.60", "O 1.13 -1.48 -0.22", "O -1.25 0.67 1.61"]}, "Bader_charges_and_volumes_in_HSE06": "Si +3.27 e and 3.0 Å³; O -0.85 e and 11.4 Å³", "elastic_dipole_eV": {"HSE06": [-5.2, -4.6, -1.8, -1.9, 3.8, -0.4], "DD-r²SCAN": [-5.9, -5.1, -2.6, -2.0, 3.9, -0.7], "r²SCAN": [-5.4, -4.7, -2.2, -1.8, 3.7, -0.6]}, "relaxation_volume_Å3": {"HSE06": -3.6, "DD-r²SCAN": -3.9, "r²SCAN": -3.9}, "relaxation_volume_with_the_Fermi_level_at_the_conduction_band_Å3": {"HSE06": 2.3, "DD-r²SCAN": 1.8, "r²SCAN": 1.5}, "slopes_of_the_formation_energy": {"meV_per_%_of_biaxial_strain": {"(0 0 1)": {"HSE06": 79, "DD-r²SCAN": 84, "r²SCAN": 79}, "(0 1 0)": {"HSE06": 26, "DD-r²SCAN": 34, "r²SCAN": 29}, "(1 0 0)": {"HSE06": 13, "DD-r²SCAN": 17, "r²SCAN": 15}}, "meV_per_%_of_strain_under_uniaxial_stress": {"[1 1 0]": {"HSE06": 32, "DD-r²SCAN": 38, "r²SCAN": 35}, "[1 -1 0]": {"HSE06": 21, "DD-r²SCAN": 19, "r²SCAN": 19}, "[1 0 -1]": {"HSE06": 59, "DD-r²SCAN": 63, "r²SCAN": 58}, "[1 0 1]": {"HSE06": -42, "DD-r²SCAN": -39, "r²SCAN": -39}, "[0 1 -1]": {"HSE06": -21, "DD-r²SCAN": -21, "r²SCAN": -19}, "[0 1 1]": {"HSE06": 30, "DD-r²SCAN": 32, "r²SCAN": 29}}}}, {"charge": -1, "net_spin_μB": 0, "structure_in_HSE06": {"point_group_within_0.1_Å": "1", "in_words": "One Si has 4 O at 1.62 to 1.66 Å, and lies 0.86 Å from a site of In, which in the perfect crystal has 6 neighbours at a mean 2.19 Å. One O lies between the sites, with 1 Si at 1.62 Å and 2 In at 2.14 to 2.23 Å. The host's other largest moves are O by 0.63 Å, O by 0.61 Å, O by 0.43 Å and O by 0.41 Å.", "nearest_atoms_Å": ["O 0.56 0.48 0.34", "Si -0.56 -0.48 -0.34", "O -0.43 -0.06 -1.91", "O -0.06 -1.87 0.42", "O -1.94 0.18 0.28", "In 1.68 1.84 -0.89", "In 1.91 -0.61 1.73", "O 0.68 -2.60 -2.17", "O -2.72 -2.53 0.67"]}, "Bader_charges_and_volumes_in_HSE06": "Si +3.28 e and 3.1 Å³; O -1.52 e and 11.5 Å³", "elastic_dipole_eV": {"HSE06": [9.4, 6.6, 3.6, 6.2, 3.6, 7.8], "DD-r²SCAN": [9.3, 6.6, 3.6, 6.4, 3.8, 7.9], "r²SCAN": [8.4, 5.8, 2.8, 6.0, 3.5, 7.4]}, "relaxation_volume_Å3": {"HSE06": 6.1, "DD-r²SCAN": 5.6, "r²SCAN": 5.4}, "relaxation_volume_with_the_Fermi_level_at_the_conduction_band_Å3": {"HSE06": 0.2, "DD-r²SCAN": -0.1, "r²SCAN": 0.0}, "slopes_of_the_formation_energy": {"meV_per_%_of_biaxial_strain": {"(0 0 1)": {"HSE06": -125, "DD-r²SCAN": -123, "r²SCAN": -113}, "(0 1 0)": {"HSE06": -66, "DD-r²SCAN": -62, "r²SCAN": -54}, "(1 0 0)": {"HSE06": -11, "DD-r²SCAN": -8, "r²SCAN": -2}}, "meV_per_%_of_strain_under_uniaxial_stress": {"[1 1 0]": {"HSE06": -145, "DD-r²SCAN": -146, "r²SCAN": -136}, "[1 -1 0]": {"HSE06": 61, "DD-r²SCAN": 62, "r²SCAN": 59}, "[1 0 -1]": {"HSE06": 25, "DD-r²SCAN": 29, "r²SCAN": 27}, "[1 0 1]": {"HSE06": -69, "DD-r²SCAN": -72, "r²SCAN": -64}, "[0 1 -1]": {"HSE06": 78, "DD-r²SCAN": 81, "r²SCAN": 79}, "[0 1 1]": {"HSE06": -86, "DD-r²SCAN": -87, "r²SCAN": -80}}}}], "levels": [{"transition": "(+2/+1)", "notes": ["In r²SCAN it lies outside the gap."], "above_the_valence_band_eV": {"HSE06": 0.64, "DD-r²SCAN": 1.01, "r²SCAN": 0.0}, "growth_of_its_distance_from_the_valence_band_meV_per_GPa": {"HSE06": -8, "DD-r²SCAN": -6, "r²SCAN": -5}, "growth_of_its_distance_from_the_conduction_band_meV_per_GPa": {"HSE06": 45, "DD-r²SCAN": 41, "r²SCAN": 39}}, {"transition": "(+1/-1)", "above_the_valence_band_eV": {"HSE06": 2.25, "DD-r²SCAN": 2.69, "r²SCAN": 1.46}, "growth_of_its_distance_from_the_valence_band_meV_per_GPa": {"HSE06": 30, "DD-r²SCAN": 30, "r²SCAN": 29}, "growth_of_its_distance_from_the_conduction_band_meV_per_GPa": {"HSE06": 7, "DD-r²SCAN": 6, "r²SCAN": 5}}], "agreement_of_the_methods": "Each of the defect's volumes and slopes has 3 methods. Of the 36 that aren't close to zero, they differ on the sign of 1 (the biaxial slope for the charge +2 on (0 1 0)), and their range is a median 13% of the largest size. They agree on the order of the charges' volumes.", "series_in_HSE06": {"hydrostatic_pressure": {"volume_change_%": [-1.5, 0.0, 1.5], "pressure_GPa": [2.66, 0.0, -2.47], "band_gap_eV": [2.734, 2.637, 2.543], "charge_+2": {"change_in_formation_energy_meV": [-43, 0, 29], "the_same_at_the_conduction_band_meV": [150, 0, -160], "mean_distance_from_Si_to_its_6_nearest_O_Å": [1.822, 1.827, 1.832], "mean_distance_from_O_to_its_1_nearest_O_Å": [1.308, 1.308, 1.308]}, "charge_+1": {"change_in_formation_energy_meV": [-63, 0, 52], "the_same_at_the_conduction_band_meV": [34, 0, -42], "mean_distance_from_Si_to_its_4_nearest_O_Å": [1.721, 1.721, 1.721], "mean_distance_from_O_to_its_1_nearest_O_Å": [1.432, 1.434, 1.436]}, "charge_-1": {"change_in_formation_energy_meV": [94, 0, -99], "mean_distance_from_Si_to_its_4_nearest_O_Å": [1.641, 1.643, 1.646], "mean_distance_from_O_to_its_1_nearest_Si_Å": [1.62, 1.621, 1.622]}, "(+2/+1)_above_the_valence_band_eV": [0.623, 0.644, 0.667], "(+1/-1)_above_the_valence_band_eV": [2.331, 2.253, 2.177]}, "biaxial_strain_on_(0 0 1)_unless_another_is_named": {"strain_%": [-2.0, -1.0, 0.0, 1.0, 2.0], "stress_GPa": [-5.54, -2.7, 0.0, 2.56, 4.99], "volume_change_per_unit_strain": 1.02, "band_gap_eV": [2.72, 2.685, 2.637, 2.558, 2.467], "rise_of_the_valence_top_beyond_its_mean_slope_meV": [38, 15, 0, 13, 33], "charge_+2": {"plane": ["(0 0 1)", "(0 0 1)", null, "(0 1 0)", "(0 1 0)"], "change_in_formation_energy_meV": [-63, -36, 0, 12, 16], "the_same_at_the_conduction_band_meV": [102, 59, 0, -147, -325], "mean_distance_from_Si_to_its_6_nearest_O_Å": [1.821, 1.824, 1.827, 1.83, 1.832], "mean_distance_from_O_to_its_1_nearest_O_Å": [1.306, 1.307, 1.308, 1.308, 1.308]}, "charge_+1": {"plane": ["(0 0 1)", "(0 0 1)", null, "(1 0 0)", "(1 0 0)"], "change_in_formation_energy_meV": [-136, -68, 0, 22, 43], "the_same_at_the_conduction_band_meV": [-53, -20, 0, -58, -128], "mean_distance_from_Si_to_its_4_nearest_O_Å": [1.723, 1.722, 1.721, 1.721, 1.72], "mean_distance_from_O_to_its_1_nearest_O_Å": [1.43, 1.431, 1.434, 1.435, 1.436]}, "charge_-1": {"plane": ["(1 0 0)", "(1 0 0)", null, "(0 0 1)", "(0 0 1)"], "change_in_formation_energy_meV": [-33, -8, 0, -135, -277], "mean_distance_from_Si_to_its_4_nearest_O_Å": [1.638, 1.641, 1.643, 1.645, 1.647], "mean_distance_from_O_to_its_1_nearest_Si_Å": [1.615, 1.618, 1.621, 1.621, 1.621]}, "(+2/+1)_above_the_valence_band_eV": [0.571, 0.612, 0.644, 0.654, 0.67], "(+1/-1)_above_the_valence_band_eV": [2.304, 2.283, 2.253, 2.174, 2.093]}, "uniaxial_stress_along_[1 1 0]_unless_another_is_named": {"strain_%": [-1.0, 0.0, 1.0], "stress_GPa": [-1.81, 0.0, 1.74], "volume_change_per_unit_strain": 0.35, "band_gap_eV": [2.654, 2.637, 2.612], "rise_of_the_valence_top_beyond_its_mean_slope_meV": [5, 0, 3], "charge_+2": {"direction": ["[0 1 1]", null, "[0 1 -1]"], "change_in_formation_energy_meV": [-88, 0, -82], "the_same_at_the_conduction_band_meV": [-55, 0, -133], "mean_distance_from_Si_to_its_6_nearest_O_Å": [1.824, 1.827, 1.827], "mean_distance_from_O_to_its_1_nearest_O_Å": [1.308, 1.308, 1.308]}, "charge_+1": {"direction": ["[1 0 -1]", null, "[1 0 1]"], "change_in_formation_energy_meV": [-57, 0, -40], "the_same_at_the_conduction_band_meV": [-40, 0, -65], "mean_distance_from_Si_to_its_4_nearest_O_Å": [1.72, 1.721, 1.721], "mean_distance_from_O_to_its_1_nearest_O_Å": [1.432, 1.434, 1.433]}, "charge_-1": {"direction": ["[0 1 -1]", null, "[1 1 0]"], "change_in_formation_energy_meV": [-85, 0, -149], "mean_distance_from_Si_to_its_4_nearest_O_Å": [1.641, 1.643, 1.643], "mean_distance_from_O_to_its_1_nearest_Si_Å": [1.619, 1.621, 1.622]}, "(+2/+1)_above_the_valence_band_eV": [0.675, 0.644, 0.686], "(+1/-1)_above_the_valence_band_eV": [2.239, 2.253, 2.198]}}, "run_times": ["HSE06 relaxation and search for lower states of the perfect supercell, in the DFT code (160 atoms): 33 s on one H200.", "HSE06 relaxation and search for lower states, in the DFT code, 3 runs (161 atoms): 1,858 to 2,773 s each on 16 vCPUs (AMD EPYC 9755, Intel Xeon Platinum 8124M).", "HSE06 relaxations and searches for lower states under strain of the perfect supercell, in the DFT code (160 atoms): 53 s on one H100.", "HSE06 relaxations and searches for lower states under strain of the perfect supercell, in the DFT code, 8 runs (160 atoms): 51 to 116 s each on one H200.", "HSE06 relaxations and searches for lower states under strain, in the DFT code, 3 runs (161 atoms): 14,666 to 22,313 s each on 16 vCPUs (Intel Xeon).", "DD-r²SCAN relaxation and search for lower states of the perfect supercell, in the DFT code (160 atoms): 50 s on one H100.", "DD-r²SCAN relaxation and search for lower states, in the DFT code, 3 runs (161 atoms): 46 to 55 s each on one H100.", "r²SCAN relaxation and search for lower states of the perfect supercell, in the DFT code (160 atoms): 91 s on 16 vCPUs (AMD EPYC).", "r²SCAN relaxation and search for lower states, in the DFT code, 3 runs (161 atoms): 110 to 563 s each on 16 vCPUs (AMD EPYC, Intel Xeon)."]}